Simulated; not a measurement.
{"subject": "Diffusion of the Ni interstitial along the coincidence interface of NiAl(110) with Ta-terminated WC-type TaN(0001)", "series": ["Interstitials diffusing along the coincidence interface of NiAl(110) with Ta-terminated WC-type TaN(0001), in which the moving element changes", "Diffusion of the Ni interstitial along interfaces of NiAl (CsCl type), in which the liner or cap changes"], "method": "Plane-wave PAW r²SCAN, at a cutoff of 510 eV, with no spin–orbit coupling, zero-point energy, tunnelling or entropy. The periodic cell has 296 sites and one defect, 11.8 Å from its images. Its size is fixed, as are the atoms at its second interface, 12.5 Å away through the NiAl and 11.0 Å on the other side. The perfect crystal's cell has 128 sites, and meshes that are about as dense. A learned potential proposed the defect's forms and the hops between them, some of several atoms at once, from 4.5 Å into the NiAl, where heights are negative, to 1.0 Å beyond the interface. An optimiser of ours then relaxed on r²SCAN's forces the forms that might be lowest, and the forms and saddles of the lowest routes, aiming at 0.03 eV/Å, on 3 k-points and with a Gaussian smearing of 0.25 eV. Those runs had no spin. Hops in which atoms pass from site to site in a ring round the cell, or that take an antisite about half its width from the rest of the defect, were left out. Each relaxed hop was traced from end to end, in steps that move no atom by more than about 1 Å, so a short one may have no points but its ends and its top. No frequencies were calculated. Each energy is a single point on 17 k-points, with a search for lower electronic states, extrapolated from a smearing of 0.15 eV. There the program solves a few k-points and interpolates to the rest, and the search's trials take a coarser mesh. The other methods are such single points on r²SCAN's deciding structures, on 17 k-points, scaled to their own volume of NiAl: PBEsol (480 eV, lengths × 0.9993) and RPBE (480 eV, lengths × 1.0186). Lengths, charges and moments are r²SCAN's. A route is a chain of hops that carries the defect on without end, at least partly along the named direction, and its migration barrier is its highest point over that defect's lowest form. Forms with Ni on the other element's site, beside an extra atom of that, were sought too, and a barrier counts from one if it's lowest. Hops to them weren't sought systematically, though any that turned up count, and that atom wasn't followed away. The clean interface has the crystal's composition, and a strongly bound defect may mean that a real one doesn't. Each migration barrier counts from the lowest state in its own cell, so where the interface binds the mover it can have a higher one than the crystal and still carry more.", "known_errors": "In random cases without a gap, a second search, twice as hard and on another potential, changed the easiest direction's value by 0.03 eV on average (2% of the mean value), and by over 0.1 eV in 4 of 32, and the other direction's by 0.02 eV on average (1% of the mean value), and by over 0.1 eV in 3 of 32. In tests, mostly of metals' grain boundaries, a new search in a cell of about twice the area changed the easiest direction's value by 0.15 eV on average (8% of the mean value), and by over 0.1 eV in 7 of 12, and the other direction's by 0.13 eV on average (6% of the mean value), and by over 0.1 eV in 3 of 11. One ordered boundary or interface at 0 K isn't a real one, which is more disordered and has many routes.", "lab_check": "This sort missed its lab check, of activation energies along wires' interfaces. Differences between liners or caps were off by 0.39 eV, or 128% of their measured size. Real liners and caps are often amorphous, and ours are crystals.", "clean_interface": {"method": "r²SCAN", "surface_cells_of_wire_and_partner": [13, 20], "angle_between_their_shortest_lattice_vectors_deg": 16.1, "wire_strain_percent": 0, "partner_principal_strains_percent": [1.5, -0.6], "wire_thickness_A": 12.5, "partner_thickness_A": 11.0, "wire_atoms_in_a_full_layer": 26, "wire_atoms_added_at_the_interface": 0, "wires_outer_layers": [{"atoms": 26, "spacing_from_the_partners_first_layer_A": 2.31}], "pairs_across_the_interface": {"Al-N": {"shortest_A": 3.79}, "Al-Ta": {"shortest_A": 2.63, "within_3.49_A": {"pairs_per_nm2": 24.5, "mean_A": 2.92}}, "Ni-N": {"shortest_A": 3.62}, "Ni-Ta": {"shortest_A": 2.47, "within_3.53_A": {"pairs_per_nm2": 26.5, "mean_A": 2.9}}}, "work_of_separation_J_m2": 4.13, "work_of_parting_one_layer_within_the_wire_J_m2": 3.11, "found_by": "learned potentials' searches over translations and the number of the wire's formula units, with the lowest forms relaxed in r²SCAN. The orientation and termination were chosen, and the interface was kept sharp."}, "in_the_perfect_crystal": [{"defect": "the Ni interstitial", "searched": {"PET-MAD": {"starts": 82, "forms": 2, "paths": 184}, "r²SCAN": {"forms": 2, "paths": 3, "further_tops_looked_at": 8}}, "forms": [{"form": "A", "atoms_between_sites": ["Ni", "Ni"], "Ni_atom_farthest_off_a_site": {"neighbours_A": {"Ni": [2.08, 2.38, 2.39], "Al": [2.13, 2.13, 2.6, 2.6, 2.61, 2.61]}, "next_atom_beyond_those_A": 2.91, "Voronoi_volume_A3": 10.3, "from_the_nearest_Ni_site_A": 1.04, "Bader_charge_e": -1.79}, "host_atoms_well_off_their_sites": 2, "over_the_lowest_form_eV": {"r²SCAN": 0.0}}, {"form": "B", "atoms_between_sites": ["Al", "Ni"], "Ni_atom_farthest_off_a_site": {"neighbours_A": {"Al": [2.05, 2.27, 2.27], "Ni": [2.15, 2.15]}, "next_atom_beyond_those_A": 2.66, "Voronoi_volume_A3": 10.3, "from_the_nearest_Ni_site_A": 1.6}, "host_atoms_well_off_their_sites": 1, "over_the_lowest_form_eV": {"r²SCAN": 0.22}}], "main_hops": [{"hop": 1, "between_forms": ["A", "B"], "atoms_that_move_A": [["Ni", 0.89]], "Ni_at_the_top": {"neighbours_A": {"Al": [2.05, 2.27, 2.27], "Ni": [2.15, 2.15]}, "next_atom_beyond_those_A": 2.66, "Voronoi_volume_A3": 10.3}, "top": "Its higher end, as no barrier was found between the two.", "top_over_its_two_ends_eV": {"r²SCAN": [0.22, 0.0]}, "top_over_the_lowest_form_eV": {"r²SCAN": 0.22}}], "lowest_route_in_any_direction": {"hops_in_a_repeat": 4, "repeat_A": 5.73, "highest_hop": 1, "migration_barrier_eV": {"r²SCAN": 0.22, "PBEsol": 0.2, "RPBE": 0.18}}}], "at_the_interface": [{"defect": "the Ni interstitial", "searched": {"PET-MAD": {"starts": 396, "forms": 54, "paths": 715}, "r²SCAN": {"forms": 21, "paths": 17, "further_tops_looked_at": 25}}, "forms": [{"form": "A", "atoms_between_sites": ["Al", "Ni", "Ni", "Ni"], "Ni_atom_farthest_off_a_site": {"height_A": -0.91, "neighbours_A": {"Al": [2.21, 2.34, 2.52], "Ni": [2.25, 2.51, 2.61], "Ta": [2.54, 2.6]}, "next_atom_beyond_those_A": 3.02, "Voronoi_volume_A3": 12.2, "from_the_nearest_Ni_site_A": 1.55}, "host_atoms_well_off_their_sites": 3, "over_the_lowest_form_eV": {"r²SCAN": 0.0}}, {"form": "B", "atoms_between_sites": ["Al", "Ni", "Ni", "Ni"], "Ni_atom_farthest_off_a_site": {"height_A": -0.91, "neighbours_A": {"Al": [2.19, 2.49, 2.63], "Ni": [2.25, 2.38], "Ta": [2.5, 2.74]}, "next_atom_beyond_those_A": 2.81, "Voronoi_volume_A3": 12.3, "from_the_nearest_Ni_site_A": 1.62}, "host_atoms_well_off_their_sites": 2, "over_the_lowest_form_eV": {"r²SCAN": 0.17}}, {"form": "C", "atoms_between_sites": ["Al", "Ni", "Ni"], "Ni_atom_farthest_off_a_site": {"height_A": -0.85, "neighbours_A": {"Al": [2.18, 2.4, 2.51], "Ni": [2.25, 2.28], "Ta": [2.51, 2.63]}, "next_atom_beyond_those_A": 2.91, "Voronoi_volume_A3": 11.9, "from_the_nearest_Ni_site_A": 1.18}, "host_atoms_well_off_their_sites": 2, "over_the_lowest_form_eV": {"r²SCAN": 0.18}}, {"form": "D", "atoms_between_sites": ["Al", "Ni", "Ni"], "Ni_atom_farthest_off_a_site": {"height_A": -0.9, "neighbours_A": {"Al": [2.18, 2.33, 2.53], "Ni": [2.23, 2.48, 2.64], "Ta": [2.53, 2.61]}, "next_atom_beyond_those_A": 3.0, "Voronoi_volume_A3": 12.1, "from_the_nearest_Ni_site_A": 1.46}, "host_atoms_well_off_their_sites": 2, "over_the_lowest_form_eV": {"r²SCAN": 0.23}}, {"form": "E", "atoms_between_sites": ["Al", "Ni", "Ni", "Ni"], "Ni_atom_farthest_off_a_site": {"height_A": -0.86, "neighbours_A": {"Al": [2.26, 2.41, 2.5], "Ni": [2.27, 2.5, 2.7], "Ta": [2.55, 2.58]}, "next_atom_beyond_those_A": 2.99, "Voronoi_volume_A3": 12.4, "from_the_nearest_Ni_site_A": 1.45}, "host_atoms_well_off_their_sites": 4, "over_the_lowest_form_eV": {"r²SCAN": 0.25}}, {"form": "F", "atoms_between_sites": ["Ni", "Ni"], "Ni_atom_farthest_off_a_site": {"height_A": -0.71, "neighbours_A": {"Al": [2.19, 2.48, 2.53, 2.74], "Ni": [2.22, 2.24], "Ta": [2.33, 2.62]}, "next_atom_beyond_those_A": 2.89, "Voronoi_volume_A3": 11.7, "from_the_nearest_Ni_site_A": 1.42}, "host_atoms_well_off_their_sites": 2, "over_the_lowest_form_eV": {"r²SCAN": 0.28}}, {"form": "G", "atoms_between_sites": ["Al", "Ni", "Ni", "Ni"], "Ni_atom_farthest_off_a_site": {"height_A": -0.88, "neighbours_A": {"Al": [2.22, 2.4, 2.51], "Ni": [2.24, 2.46, 2.71], "Ta": [2.51, 2.66]}, "next_atom_beyond_those_A": 2.92, "Voronoi_volume_A3": 12.2, "from_the_nearest_Ni_site_A": 1.31}, "host_atoms_well_off_their_sites": 3, "over_the_lowest_form_eV": {"r²SCAN": 0.32}}, {"form": "H", "atoms_between_sites": ["Ni", "Ni"], "Ni_atom_farthest_off_a_site": {"height_A": -0.75, "neighbours_A": {"Ni": [2.17, 2.23], "Al": [2.25, 2.38, 2.42], "Ta": [2.48, 2.49]}, "next_atom_beyond_those_A": 3.02, "Voronoi_volume_A3": 11.4, "from_the_nearest_Ni_site_A": 1.38}, "host_atoms_well_off_their_sites": 1, "over_the_lowest_form_eV": {"r²SCAN": 0.34}}, {"form": "I", "atoms_between_sites": ["Al", "Al", "Al", "Al", "Ni", "Ni", "Ni", "Ni", "Ni", "Ni"], "Ni_atom_farthest_off_a_site": {"height_A": -0.98, "neighbours_A": {"Al": [2.24, 2.45, 2.5, 2.59], "Ni": [2.42, 2.43, 2.58], "Ta": [2.48, 2.84]}, "next_atom_beyond_those_A": 3.03, "Voronoi_volume_A3": 12.2, "from_the_nearest_Ni_site_A": 1.72}, "host_atoms_well_off_their_sites": 7, "over_the_lowest_form_eV": {"r²SCAN": 0.65}}, {"form": "J", "atoms_between_sites": ["Ni"], "Ni_atom_farthest_off_a_site": {"height_A": -0.55, "neighbours_A": {"Al": [2.14, 2.16], "Ni": [2.24, 2.33, 2.51], "Ta": [2.36, 2.36]}, "next_atom_beyond_those_A": 2.8, "Voronoi_volume_A3": 10.7, "from_the_nearest_Ni_site_A": 1.91}, "host_atoms_well_off_their_sites": 1, "over_the_lowest_form_eV": {"r²SCAN": 0.82}}, {"form": "K", "atoms_between_sites": ["Al", "Ni", "Ni"], "Ni_atom_farthest_off_a_site": {"height_A": -0.92, "neighbours_A": {"Al": [2.17, 2.31, 2.71], "Ni": [2.18, 2.64], "Ta": [2.44, 2.71]}, "next_atom_beyond_those_A": 2.77, "Voronoi_volume_A3": 12.2, "from_the_nearest_Ni_site_A": 1.17}, "host_atoms_well_off_their_sites": 2, "over_the_lowest_form_eV": {"r²SCAN": 0.9}}], "main_hops": [{"hop": 1, "between_forms": ["I", "E"], "atoms_that_move_A": [["Ni", 2.14], ["Ni", 1.87], ["Al", 1.73], ["Al", 1.59], ["Ni", 1.58], ["Al", 1.04], ["Ni", 0.96], ["Al", 0.8]], "Ni_at_the_top": {"height_A": -0.85, "neighbours_A": {"Al": [2.27, 2.43, 2.45, 2.56], "Ni": [2.36, 2.37], "Ta": [2.48, 2.63]}, "next_atom_beyond_those_A": 2.98, "Voronoi_volume_A3": 12.2}, "top_over_its_two_ends_eV": {"r²SCAN": [0.25, 0.65]}, "top_over_the_lowest_form_eV": {"r²SCAN": 0.9}}, {"hop": 2, "between_forms": ["K", "J"], "atoms_that_move_A": [["Ni", 0.97]], "Ni_at_the_top": {"height_A": -1.11, "neighbours_A": {"Ni": [2.15], "Al": [2.22, 2.25]}, "next_atom_beyond_those_A": 2.5, "Voronoi_volume_A3": 12.0}, "top_over_its_two_ends_eV": {"r²SCAN": [0.05, 0.13]}, "top_over_the_lowest_form_eV": {"r²SCAN": 0.95}}, {"hop": 3, "between_forms": ["J", "H"], "atoms_that_move_A": [["Ni", 2.29], ["Ni", 1.69]], "Ni_at_the_top": {"height_A": -1.1, "neighbours_A": {"Al": [2.12, 2.28, 2.57], "Ni": [2.17, 2.42, 2.66], "Ta": [2.6]}, "next_atom_beyond_those_A": 2.79, "Voronoi_volume_A3": 11.9}, "top_over_its_two_ends_eV": {"r²SCAN": [0.49, 0.97]}, "top_over_the_lowest_form_eV": {"r²SCAN": 1.31}}, {"hop": 4, "between_forms": ["G", "K"], "atoms_that_move_A": [["Ni", 2.41], ["Ni", 1.08], ["Ni", 1.07], ["Al", 0.87], ["Al", 0.86], ["Al", 0.86]], "Ni_at_the_top": {"height_A": -0.84, "neighbours_A": {"Ni": [2.16, 2.3], "Al": [2.22, 2.44, 2.44], "Ta": [2.43, 2.64]}, "next_atom_beyond_those_A": 2.85, "Voronoi_volume_A3": 11.8}, "top_over_its_two_ends_eV": {"r²SCAN": [1.09, 0.51]}, "top_over_the_lowest_form_eV": {"r²SCAN": 1.41}}], "lowest_route_along_[001]": {"highest_hop": 4, "migration_barrier_eV": {"r²SCAN": 1.41, "PBEsol": 1.42, "RPBE": 1.31}}, "lowest_route_along_[1-10]": {"highest_hop": 4, "migration_barrier_eV": {"r²SCAN": 1.41, "PBEsol": 1.42, "RPBE": 1.31}}}], "result": {"in the perfect crystal": {"migration_barrier_eV": {"r²SCAN": 0.22, "PBEsol": 0.2, "RPBE": 0.18}}, "along [001]": {"migration_barrier_eV": {"r²SCAN": 1.41, "PBEsol": 1.42, "RPBE": 1.31}}, "along [1-10]": {"migration_barrier_eV": {"r²SCAN": 1.41, "PBEsol": 1.42, "RPBE": 1.31}}, "segregation_energy_eV_negative_if_bound": {"r²SCAN": -2.7, "PBEsol": -2.72, "RPBE": -2.54}, "easiest_top_over_the_lowest_state_in_the_perfect_crystal_eV": {"r²SCAN": -1.29, "PBEsol": -1.3, "RPBE": -1.23}, "easiest_direction_less_the_perfect_crystal_eV": {"r²SCAN": 1.19, "PBEsol": 1.22, "RPBE": 1.13}, "agreement": "The methods agree on the sign. In r²SCAN, PBEsol and RPBE the migration barrier is higher along the interface. They span 0.09 eV, or 7% of the largest.", "with_the_segregation_energy_counted": {"about": "That difference plus the segregation energy is the change in the activation energy of the flux that this defect carries, while it's dilute and in equilibrium with the perfect crystal. A strongly bound one soon fills its sites, and then gains less. Another defect may carry more.", "easiest_direction_less_the_perfect_crystal_eV": {"r²SCAN": -1.51, "PBEsol": -1.5, "RPBE": -1.41}, "agreement": "The methods agree on the sign. In r²SCAN, PBEsol and RPBE that flux has a lower activation energy along the interface. They span 0.10 eV, or 7% of the largest."}, "log10_rates": {"about": "The common logarithm of (kT/h) exp(−E/kT), per second, with that migration barrier as E. The prefactor is assumed, and entropies and correlation are left out, so it may be off by a few powers of ten. It's for a defect that is already there.", "at_100_C": {"easiest direction": {"r²SCAN": -6.2, "PBEsol": -6.3, "RPBE": -4.8, "spread": 1.5}, "perfect crystal": {"r²SCAN": 9.9, "PBEsol": 10.2, "RPBE": 10.5, "spread": 0.6}}, "at_400_C": {"easiest direction": {"r²SCAN": 2.6, "PBEsol": 2.5, "RPBE": 3.3, "spread": 0.8}, "perfect crystal": {"r²SCAN": 11.5, "PBEsol": 11.6, "RPBE": 11.8, "spread": 0.3}}}}, "structures": {"of": "the Ni interstitial, at the interface, relaxed in r²SCAN", "cell_A": [[-8.5906, 8.0993, 0.0], [-5.7271, -12.149, 0.0], [-0.0582, 0.4346, 23.472]], "interface_at_z_A": 11.74, "symbols": "Al Al Al Al Al Al Al Al Al Al Al Al Al N N N N N N N N N N N N N N N N N N N N Ta Ta Ta Ta Ta Ta Ta Ta Ta Ta Ta Ta Ta Ta Ta Ta Ta Ta Ta Ta Ni Ni Ni Ni Ni Ni Ni Ni Ni Ni Ni Ni Ni Al Al Al Al Al Al Al Al Al Al Al Al Al Al Al Al Al Al Al Al Al Al Al Al Al Al Al Al Al Al Al Al Al Al Al Al Al Al Al Al Al Al Al Al Al Al Al Al Al Al Al Al Al Al Al Al Al Al Al Al Al Al Al Al Al Ta Ta Ta Ta Ta Ta Ta Ta Ta Ta Ta Ta Ta Ta Ta Ta Ta Ta Ta Ta N N N N N N N N N N N N N N N N N N N N Ta Ta Ta Ta Ta Ta Ta Ta Ta Ta Ta Ta Ta Ta Ta Ta Ta Ta Ta Ta N N N N N N N N N N N N N N N N N N N N Ta Ta Ta Ta Ta Ta Ta Ta Ta Ta Ta Ta Ta Ta Ta Ta Ta Ta Ta Ta Ni Ni Ni Ni Ni Ni Ni Ni Ni Ni Ni Ni Ni Ni Ni Ni Ni Ni Ni Ni Ni Ni Ni Ni Ni Ni Ni Ni Ni Ni Ni Ni Ni Ni Ni Ni Ni Ni Ni Ni Ni Ni Ni Ni Ni Ni Ni Ni Ni Ni Ni Ni Ni Ni Ni Ni Ni Ni Ni Ni Ni Ni Ni Ni Ni Ni", "lowest_form_A": [[3.98, 1.94, 0.38], [3.86, 6.14, 0.37], [6.63, -1.96, 0.76], [6.76, 2.29, 0.41], [6.88, 6.43, 0.41], [6.65, 10.15, 0.38], [9.5, -2.37, 0.36], [9.32, 2.02, 0.49], [9.72, 6.19, 0.52], [3.87, -1.6, 0.38], [12.14, 1.88, 0.44], [12.32, 5.94, 0.4], [9.38, -5.87, 0.36], [4.22, 6.55, 20.05], [7.08, 7.33, 20.07], [3.52, 3.7, 20.08], [6.37, 4.5, 20.1], [9.24, 5.31, 20.11], [2.79, 0.86, 20.07], [5.66, 1.66, 20.1], [8.54, 2.48, 20.09], [11.43, 3.31, 20.09], [7.81, 10.17, 20.08], [4.94, -1.16, 20.11], [7.82, -0.34, 20.09], [10.7, 0.48, 20.05], [4.97, 9.37, 20.08], [9.96, 8.14, 20.08], [7.13, -3.19, 20.1], [9.97, -2.36, 20.05], [12.12, 6.14, 20.08], [9.26, -5.2, 20.05], [5.68, 12.22, 20.07], [3.76, 8.17, 21.52], [6.63, 8.91, 21.55], [3.02, 5.34, 21.52], [5.82, 6.12, 21.52], [8.69, 6.94, 21.54], [2.3, 2.49, 21.53], [5.16, 3.28, 21.54], [8.04, 4.05, 21.6], [10.93, 4.97, 21.6], [1.61, -0.35, 21.52], [4.39, 0.44, 21.56], [7.35, 1.25, 21.55], [10.27, 2.1, 21.53], [13.14, 2.91, 21.53], [3.75, -2.44, 21.5], [6.64, -1.56, 21.6], [9.51, -0.69, 21.48], [5.93, -4.38, 21.54], [8.85, -3.58, 21.54], [8.06, -6.39, 21.52], [2.24, 0.24, 0.31], [2.59, 3.9, 0.33], [5.13, -3.79, 0.32], [5.72, 0.19, 0.23], [5.4, 4.26, 0.3], [5.15, 8.22, 0.25], [7.6, -4.04, 0.21], [8.22, -0.26, 0.26], [8.16, 4.39, 0.48], [8.35, 8.36, 0.34], [10.76, -0.13, 0.26], [10.86, 3.87, 0.51], [13.75, 3.96, 0.28], [3.88, 4.12, 2.37], [12.36, 0.02, 2.38], [6.72, 0.1, 2.46], [6.71, 4.19, 2.45], [6.71, 8.24, 2.38], [0.91, 0.07, 2.36], [9.51, 0.02, 2.42], [9.52, 4.13, 2.52], [9.56, 8.21, 2.45], [3.86, 0.14, 2.41], [12.37, 4.05, 2.43], [6.61, -4.0, 2.46], [9.5, -4.05, 2.39], [3.82, 6.17, 4.39], [12.43, 2.1, 4.47], [6.66, 2.12, 4.51], [6.68, 6.18, 4.47], [6.68, 10.22, 4.42], [0.94, 2.12, 4.38], [9.52, 2.12, 4.54], [9.55, 6.16, 4.51], [3.76, -1.92, 4.52], [3.82, 2.12, 4.41], [6.67, -5.99, 4.47], [6.66, -1.93, 4.5], [9.56, -1.94, 4.46], [3.87, 8.22, 6.43], [12.47, 4.15, 6.5], [6.67, 4.14, 6.52], [6.7, 8.18, 6.48], [0.96, 0.12, 6.44], [9.54, -3.89, 6.4], [9.57, 4.14, 6.56], [9.52, 8.19, 6.54], [3.78, 0.11, 6.52], [3.81, 4.18, 6.42], [6.67, -3.92, 6.48], [6.61, 0.12, 6.56], [9.48, 0.13, 6.41], [12.54, 2.16, 8.56], [6.72, -5.91, 8.46], [6.66, 6.09, 8.46], [6.68, 10.18, 8.69], [0.91, 2.3, 8.32], [9.54, -1.84, 8.48], [9.62, 6.14, 8.56], [3.75, -2.0, 8.53], [3.75, 2.18, 8.51], [3.78, 6.17, 8.45], [6.63, -1.79, 8.55], [6.66, 2.13, 8.52], [9.6, 2.19, 8.53], [12.58, 4.41, 10.56], [6.79, -3.54, 10.54], [6.83, 7.5, 10.65], [1.12, 1.21, 10.62], [9.72, -3.99, 10.42], [9.46, 0.46, 10.56], [9.67, 8.15, 10.56], [3.27, -0.54, 10.6], [3.77, 4.07, 10.52], [3.43, 8.14, 10.18], [6.63, 0.09, 10.56], [6.52, 4.43, 10.59], [9.78, 3.91, 10.57], [3.76, 8.12, 12.85], [6.64, 8.96, 12.97], [3.07, 5.33, 12.9], [5.97, 6.11, 12.93], [8.74, 6.97, 12.91], [2.31, 2.57, 12.88], [5.21, 3.32, 12.89], [8.05, 4.1, 12.9], [10.89, 4.89, 12.88], [1.67, -0.35, 12.89], [4.57, 0.47, 12.84], [7.36, 1.28, 12.89], [10.14, 2.04, 12.87], [13.06, 2.81, 12.89], [3.78, -2.38, 12.91], [6.65, -1.6, 12.88], [9.49, -0.82, 12.92], [5.84, -4.41, 12.9], [8.7, -3.58, 12.86], [8.02, -6.48, 12.86], [4.26, 6.52, 14.35], [7.11, 7.34, 14.41], [3.52, 3.7, 14.35], [6.4, 4.5, 14.38], [9.25, 5.32, 14.35], [2.83, 0.89, 14.32], [5.68, 1.68, 14.34], [8.53, 2.48, 14.36], [11.39, 3.27, 14.33], [7.83, 10.19, 14.37], [4.97, -1.16, 14.34], [7.82, -0.36, 14.35], [10.67, 0.45, 14.34], [4.95, 9.36, 14.36], [9.96, 8.16, 14.38], [7.08, -3.2, 14.35], [9.96, -2.39, 14.35], [12.1, 6.11, 14.33], [9.22, -5.22, 14.32], [5.68, 12.18, 14.32], [3.76, 8.15, 15.76], [6.63, 8.97, 15.8], [3.04, 5.32, 15.77], [5.91, 6.12, 15.79], [8.78, 6.94, 15.79], [2.33, 2.48, 15.76], [5.2, 3.29, 15.77], [8.06, 4.1, 15.78], [10.92, 4.91, 15.77], [1.62, -0.34, 15.76], [4.48, 0.46, 15.76], [7.34, 1.26, 15.77], [10.2, 2.07, 15.77], [13.06, 2.89, 15.76], [3.77, -2.37, 15.78], [6.62, -1.57, 15.78], [9.49, -0.76, 15.77], [5.91, -4.41, 15.78], [8.77, -3.6, 15.76], [8.05, -6.43, 15.75], [4.24, 6.53, 17.21], [7.1, 7.34, 17.23], [3.52, 3.7, 17.21], [6.39, 4.5, 17.23], [9.25, 5.31, 17.23], [2.81, 0.87, 17.2], [5.67, 1.67, 17.22], [8.54, 2.48, 17.22], [11.4, 3.3, 17.21], [7.82, 10.18, 17.22], [4.96, -1.16, 17.22], [7.81, -0.35, 17.22], [10.68, 0.46, 17.2], [4.95, 9.37, 17.21], [9.97, 8.15, 17.23], [7.1, -3.18, 17.22], [9.96, -2.38, 17.2], [12.11, 6.12, 17.21], [9.25, -5.21, 17.2], [5.67, 12.21, 17.2], [3.76, 8.16, 18.64], [6.62, 8.96, 18.66], [3.04, 5.32, 18.64], [5.9, 6.12, 18.66], [8.77, 6.93, 18.67], [2.33, 2.49, 18.64], [5.19, 3.29, 18.66], [8.06, 4.1, 18.68], [10.92, 4.92, 18.67], [1.61, -0.35, 18.65], [4.48, 0.46, 18.66], [7.34, 1.27, 18.67], [10.21, 2.09, 18.66], [13.07, 2.9, 18.65], [3.76, -2.38, 18.66], [6.62, -1.56, 18.68], [9.49, -0.75, 18.64], [5.91, -4.4, 18.66], [8.77, -3.58, 18.65], [8.06, -6.42, 18.64], [2.39, 2.09, 2.33], [10.94, -2.04, 2.35], [5.17, -1.92, 2.57], [5.34, 2.13, 2.43], [5.3, 6.18, 2.37], [5.2, 10.18, 2.39], [8.15, -2.0, 2.53], [8.1, 2.13, 2.54], [8.17, 6.2, 2.49], [2.42, -1.88, 2.38], [10.87, 2.05, 2.52], [10.98, 6.12, 2.52], [8.02, -6.04, 2.4], [2.4, 4.13, 4.38], [10.98, 0.1, 4.43], [5.23, 0.08, 4.5], [5.26, 4.15, 4.45], [5.27, 8.2, 4.38], [13.84, 4.13, 4.42], [8.08, 0.07, 4.47], [8.1, 4.15, 4.53], [8.11, 8.17, 4.45], [2.37, 0.12, 4.41], [10.98, 4.12, 4.53], [5.21, -3.94, 4.49], [8.09, -3.94, 4.43], [10.97, -1.86, 6.43], [11.03, 2.14, 6.5], [5.2, 2.13, 6.49], [5.24, 6.18, 6.46], [5.32, 10.22, 6.52], [8.11, -5.95, 6.4], [8.07, 2.14, 6.54], [8.14, 6.15, 6.53], [2.33, -1.91, 6.54], [2.39, 2.16, 6.41], [10.99, 6.18, 6.5], [5.2, -1.93, 6.52], [8.07, -1.9, 6.51], [10.89, 0.16, 8.26], [11.14, 4.16, 8.55], [5.19, 4.14, 8.52], [5.28, 8.11, 8.49], [13.97, 4.26, 8.5], [8.11, -3.8, 8.47], [8.12, 4.14, 8.6], [8.07, 8.1, 8.58], [2.27, 0.2, 8.52], [2.38, 4.26, 8.37], [5.3, -3.92, 8.54], [5.0, 0.14, 8.73], [8.14, 0.17, 8.52], [11.52, 2.28, 10.76], [11.12, 6.28, 10.64], [4.7, 6.28, 10.76], [5.24, 9.2, 10.86], [7.91, -5.49, 10.5], [8.29, -1.71, 10.57], [8.5, 5.83, 10.68], [7.85, 9.64, 10.81], [3.32, 1.69, 10.86], [10.76, -1.84, 10.67], [5.18, -1.84, 10.68], [5.53, 2.21, 10.63], [8.0, 2.36, 10.63], [0.27, -0.82, 10.82]], "top_of_the_easiest_route_A": [[3.98, 1.94, 0.38], [3.86, 6.14, 0.37], [6.63, -1.96, 0.76], [6.76, 2.29, 0.41], [6.88, 6.43, 0.41], [6.65, 10.15, 0.38], [9.5, -2.37, 0.36], [9.32, 2.02, 0.49], [9.72, 6.19, 0.52], [3.87, -1.6, 0.38], [12.14, 1.88, 0.44], [12.32, 5.94, 0.4], [9.38, -5.87, 0.36], [4.22, 6.55, 20.05], [7.08, 7.33, 20.07], [3.52, 3.7, 20.08], [6.37, 4.5, 20.1], [9.24, 5.31, 20.11], [2.79, 0.86, 20.07], [5.66, 1.66, 20.1], [8.54, 2.48, 20.09], [11.43, 3.31, 20.09], [7.81, 10.17, 20.08], [4.94, -1.16, 20.11], [7.82, -0.34, 20.09], [10.7, 0.48, 20.05], [4.97, 9.37, 20.08], [9.96, 8.14, 20.08], [7.13, -3.19, 20.1], [9.97, -2.36, 20.05], [12.12, 6.14, 20.08], [9.26, -5.2, 20.05], [5.68, 12.22, 20.07], [3.76, 8.17, 21.52], [6.63, 8.91, 21.55], [3.02, 5.34, 21.52], [5.82, 6.12, 21.52], [8.69, 6.94, 21.54], [2.3, 2.49, 21.53], [5.16, 3.28, 21.54], [8.04, 4.05, 21.6], [10.93, 4.97, 21.6], [1.61, -0.35, 21.52], [4.39, 0.44, 21.56], [7.35, 1.25, 21.55], [10.27, 2.1, 21.53], [13.14, 2.91, 21.53], [3.75, -2.44, 21.5], [6.64, -1.56, 21.6], [9.51, -0.69, 21.48], [5.93, -4.38, 21.54], [8.85, -3.58, 21.54], [8.06, -6.39, 21.52], [2.24, 0.24, 0.31], [2.59, 3.9, 0.33], [5.13, -3.79, 0.32], [5.72, 0.19, 0.23], [5.4, 4.26, 0.3], [5.15, 8.22, 0.25], [7.6, -4.04, 0.21], [8.22, -0.26, 0.26], [8.16, 4.39, 0.48], [8.35, 8.36, 0.34], [10.76, -0.13, 0.26], [10.86, 3.87, 0.51], [13.75, 3.96, 0.28], [3.88, 4.12, 2.38], [12.35, 0.02, 2.37], [6.75, 0.11, 2.46], [6.72, 4.2, 2.45], [6.73, 8.24, 2.36], [0.91, 0.07, 2.35], [9.52, 0.02, 2.42], [9.53, 4.15, 2.52], [9.59, 8.23, 2.45], [3.89, 0.14, 2.39], [12.37, 4.06, 2.42], [6.64, -3.99, 2.48], [9.51, -4.05, 2.4], [3.83, 6.18, 4.4], [12.43, 2.11, 4.44], [6.69, 2.14, 4.51], [6.71, 6.19, 4.45], [6.7, 10.23, 4.39], [0.95, 2.13, 4.38], [9.54, 2.13, 4.54], [9.57, 6.18, 4.51], [3.8, -1.9, 4.51], [3.83, 2.14, 4.4], [6.7, -5.97, 4.48], [6.7, -1.91, 4.54], [9.57, -1.92, 4.49], [3.9, 8.23, 6.38], [12.45, 4.19, 6.47], [6.68, 4.17, 6.53], [6.75, 8.21, 6.39], [0.97, 0.14, 6.4], [9.57, -3.88, 6.47], [9.6, 4.17, 6.54], [9.57, 8.22, 6.54], [3.79, 0.13, 6.41], [3.8, 4.2, 6.45], [6.73, -3.88, 6.54], [6.67, 0.15, 6.53], [9.55, 0.17, 6.5], [12.55, 2.22, 8.49], [6.7, -5.89, 8.44], [6.7, 6.1, 8.55], [6.73, 10.26, 8.54], [0.98, 2.18, 8.44], [9.57, -1.73, 8.6], [9.61, 6.18, 8.56], [3.78, -1.98, 8.52], [3.76, 2.2, 8.45], [3.87, 6.22, 8.4], [6.71, -1.74, 8.62], [6.63, 2.16, 8.54], [9.66, 2.18, 8.52], [12.53, 4.34, 10.55], [6.94, -3.51, 10.6], [6.77, 7.79, 10.58], [0.81, 0.37, 10.48], [9.85, -4.49, 10.61], [10.01, 0.46, 10.56], [9.58, 8.12, 10.56], [3.44, -0.35, 10.54], [3.78, 4.1, 10.55], [4.08, 8.31, 10.21], [6.04, 0.18, 10.6], [6.61, 4.21, 10.56], [9.68, 3.9, 10.59], [3.7, 8.15, 12.83], [6.62, 9.0, 12.95], [3.0, 5.33, 12.86], [5.96, 6.13, 12.86], [8.73, 6.96, 12.91], [2.32, 2.5, 12.91], [5.19, 3.33, 12.89], [8.03, 4.09, 12.9], [10.88, 4.91, 12.88], [1.65, -0.38, 12.88], [4.48, 0.49, 12.89], [7.32, 1.25, 12.87], [10.13, 2.06, 12.9], [13.06, 2.86, 12.9], [3.74, -2.38, 12.91], [6.62, -1.61, 12.87], [9.46, -0.79, 12.94], [5.82, -4.41, 12.88], [8.68, -3.66, 12.94], [8.03, -6.46, 12.85], [4.23, 6.52, 14.31], [7.09, 7.35, 14.37], [3.51, 3.7, 14.35], [6.39, 4.51, 14.36], [9.24, 5.32, 14.35], [2.81, 0.87, 14.35], [5.66, 1.68, 14.35], [8.5, 2.47, 14.36], [11.37, 3.28, 14.34], [7.82, 10.17, 14.37], [4.95, -1.16, 14.34], [7.8, -0.36, 14.35], [10.66, 0.46, 14.35], [4.93, 9.37, 14.35], [9.94, 8.16, 14.37], [7.07, -3.2, 14.37], [9.94, -2.41, 14.36], [12.09, 6.11, 14.33], [9.23, -5.24, 14.37], [5.66, 12.19, 14.34], [3.75, 8.15, 15.75], [6.61, 8.96, 15.79], [3.04, 5.32, 15.76], [5.9, 6.13, 15.76], [8.76, 6.94, 15.78], [2.32, 2.48, 15.77], [5.18, 3.3, 15.78], [8.04, 4.1, 15.78], [10.91, 4.91, 15.77], [1.6, -0.35, 15.77], [4.47, 0.46, 15.77], [7.33, 1.27, 15.77], [10.19, 2.08, 15.77], [13.05, 2.89, 15.77], [3.75, -2.37, 15.78], [6.61, -1.57, 15.78], [9.48, -0.76, 15.77], [5.89, -4.41, 15.77], [8.76, -3.6, 15.78], [8.04, -6.44, 15.76], [4.23, 6.53, 17.2], [7.09, 7.34, 17.22], [3.52, 3.7, 17.21], [6.38, 4.5, 17.22], [9.24, 5.31, 17.23], [2.8, 0.86, 17.21], [5.66, 1.67, 17.22], [8.52, 2.48, 17.22], [11.39, 3.3, 17.22], [7.81, 10.18, 17.22], [4.95, -1.16, 17.22], [7.8, -0.36, 17.22], [10.68, 0.46, 17.2], [4.94, 9.37, 17.21], [9.96, 8.14, 17.22], [7.09, -3.18, 17.22], [9.96, -2.38, 17.21], [12.1, 6.12, 17.21], [9.24, -5.22, 17.21], [5.66, 12.2, 17.21], [3.76, 8.16, 18.64], [6.62, 8.96, 18.66], [3.04, 5.32, 18.64], [5.9, 6.12, 18.65], [8.77, 6.93, 18.67], [2.33, 2.49, 18.65], [5.19, 3.29, 18.66], [8.05, 4.1, 18.68], [10.92, 4.92, 18.67], [1.61, -0.35, 18.65], [4.47, 0.46, 18.66], [7.33, 1.27, 18.67], [10.2, 2.09, 18.66], [13.07, 2.9, 18.66], [3.76, -2.38, 18.66], [6.62, -1.56, 18.68], [9.48, -0.75, 18.64], [5.9, -4.4, 18.66], [8.77, -3.58, 18.65], [8.05, -6.42, 18.65], [2.39, 2.09, 2.33], [10.94, -2.04, 2.36], [5.22, -1.92, 2.59], [5.36, 2.15, 2.43], [5.3, 6.19, 2.37], [5.2, 10.17, 2.37], [8.17, -2.0, 2.54], [8.11, 2.15, 2.54], [8.19, 6.22, 2.48], [2.45, -1.88, 2.37], [10.87, 2.06, 2.51], [11.0, 6.14, 2.52], [8.03, -6.04, 2.4], [2.4, 4.14, 4.41], [10.97, 0.12, 4.43], [5.28, 0.11, 4.46], [5.27, 4.16, 4.47], [5.28, 8.2, 4.34], [13.84, 4.13, 4.41], [8.13, 0.09, 4.5], [8.12, 4.16, 4.55], [8.15, 8.2, 4.42], [2.38, 0.12, 4.35], [11.0, 4.14, 4.5], [5.26, -3.92, 4.52], [8.12, -3.94, 4.47], [10.99, -1.84, 6.46], [11.06, 2.15, 6.5], [5.21, 2.16, 6.48], [5.29, 6.19, 6.44], [5.32, 10.25, 6.44], [8.16, -5.91, 6.43], [8.11, 2.18, 6.56], [8.15, 6.17, 6.53], [2.37, -1.88, 6.49], [2.38, 2.17, 6.4], [11.0, 6.23, 6.48], [5.26, -1.89, 6.56], [8.14, -1.86, 6.6], [11.11, 0.18, 8.38], [11.09, 4.2, 8.54], [5.19, 4.16, 8.52], [5.4, 8.22, 8.33], [13.9, 4.24, 8.44], [8.25, -3.83, 8.57], [8.18, 4.13, 8.58], [8.09, 8.15, 8.53], [2.36, 0.16, 8.41], [2.37, 4.3, 8.5], [5.36, -3.86, 8.62], [5.06, 0.16, 8.46], [8.14, 0.29, 8.53], [11.54, 2.28, 10.77], [11.07, 6.25, 10.62], [5.02, 6.15, 10.57], [5.48, 10.17, 10.7], [7.88, -5.68, 10.44], [8.01, -0.55, 10.83], [8.35, 5.89, 10.63], [7.92, 9.88, 10.72], [2.76, 1.77, 10.59], [5.08, -1.99, 10.7], [5.2, 2.22, 10.56], [8.02, 2.1, 10.59], [9.1, -2.42, 10.9], [11.23, -1.67, 10.49]]}, "run_times": ["search for forms and paths on the learned potential PET-MAD, 2 runs (297 atoms): 113 to 23,073 s each on 16 vCPUs (AMD EPYC, AMD EPYC 9755).", "r²SCAN relaxations of forms, paths and saddles in the DFT code, 25 runs (297 atoms): 244 to 30,995 s each on 16 vCPUs (AMD EPYC, Intel Xeon).", "search for forms and paths on the learned potential PET-MAD, 20 runs (129 to 297 atoms): 2 to 4,826 s each on 8 vCPUs (AMD EPYC, AMD EPYC 9755, Intel Xeon).", "r²SCAN relaxations of forms, paths and saddles in the DFT code, in which at least one calculation stopped for want of memory: 2,101 s on 16 vCPUs (AMD EPYC).", "r²SCAN relaxations of forms, paths and saddles in the DFT code (297 atoms): 2,504 s on 32 vCPUs (Intel Xeon).", "r²SCAN relaxations of forms, paths and saddles in the DFT code, 37 runs (297 atoms): 13 to 339 s each on one H100.", "force constants on the learned potential PET-MAD, from which DFT's optimiser starts, 16 runs (297 atoms): 82 to 195 s each on 8 vCPUs (AMD EPYC, AMD EPYC 9755, Intel Xeon).", "r²SCAN single point, with a search for lower electronic states, in the DFT code, 15 runs (297 atoms): 92 to 116 s each on one H100.", "PBEsol stresses of the perfect crystal, for its lattice, in the DFT code (2 atoms): 5 s on 16 vCPUs (AMD EPYC).", "PBEsol single point, with a search for lower electronic states, in the DFT code, 2 runs (297 atoms): 47 to 48 s each on one H100.", "RPBE stresses of the perfect crystal, for its lattice, in the DFT code (2 atoms): 7 s on 16 vCPUs (AMD EPYC).", "RPBE single point, with a search for lower electronic states, in the DFT code, 2 runs (297 atoms): 47 s each on one H100.", "r²SCAN single point, with a search for lower electronic states, in the DFT code, 5 runs (128 to 296 atoms): 31 to 91 s each on one H200.", "PBEsol single point, with a search for lower electronic states, in the DFT code, 4 runs (128 to 296 atoms): 17 to 43 s each on one H200.", "RPBE single point, with a search for lower electronic states, in the DFT code, 4 runs (128 to 296 atoms): 19 to 45 s each on one H200.", "r²SCAN relaxations of forms, paths and saddles in the DFT code, 7 runs (129 atoms): 195 to 5,551 s each on 8 vCPUs (AMD EPYC, Intel Xeon)."]}